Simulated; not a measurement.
{"series": "Adsorption of CF2 on bare Al₂O₃", "what_changes": "its form and face", "about": "These values are gathered from the members' own records, and the series may have further members that aren't given here. A pair of members is compared in the methods that have both. The methods disagree on it if two put it in opposite orders, each by more than any stated margin, and it's otherwise too close to tell if one is within that margin. Signs are counted likewise. A percentage is null where the mean size is within the margin. Agreement between methods doesn't show that they're right.", "quantities": [{"quantity": "adsorption energy, in eV", "methods_and_checks": ["Plane-wave PAW DFT, with one adsorbate in a periodic slab's cell. A learned potential proposed the poses, r²SCAN+rVV10 relaxed the best, and the other functionals took its lowest structure, which they relaxed again on metals and left as it was elsewhere, so another form may be lower in them. Each value is for the lowest structure found in which the adsorbate stays whole, counted from the clean slab and the free adsorbate, and is negative for binding. A member that reacted in every start, or in effect in its lowest structure, is missing. Reactions weren't searched for and no barrier was calculated, so a member with no remark on a lower product may be only metastable too. Members can also differ in their cell, as each one's coverage shows, and unlike surfaces in their slab's thickness and in how fully they're ended."], "members": [{"member": "bare α-Al₂O₃(0001)", "note": "0.7 per nm²; C bonded to the surface's Al at 2.02 Å; the search also met a lower product of a reaction, at -2.63 eV in r²SCAN+rVV10; its class is unchecked against measurements", "r²SCAN+rVV10": -1.4, "rev-vdW-DF2": -1.27, "RPBE-D3": -1.15, "HSE06-D3": -1.24, "ωB97M-V": -1.07}, {"member": "bare α-Al₂O₃(1-102)", "note": "0.8 per nm²; C bonded to the surface's O at 1.42 Å, with 1 Al–O bond of the slab opened; the search also met a lower product of a reaction, at -3.77 eV in r²SCAN+rVV10; its class is unchecked against measurements", "r²SCAN+rVV10": -1.43, "rev-vdW-DF2": -1.29, "RPBE-D3": -1.08, "HSE06-D3": -1.45, "ωB97M-V": -1.25}, {"member": "bare amorphous Al₂O₃", "note": "0.9 per nm²; C bonded to the surface's Al at 1.94 Å; the search also met a lower product of a reaction, at -3.58 eV in r²SCAN+rVV10; its class is unchecked against measurements. ", "r²SCAN+rVV10": -1.7, "rev-vdW-DF2": -1.55, "RPBE-D3": -1.35, "HSE06-D3": -1.71, "ωB97M-V": -1.46}], "agreement": {"margin": 0.05, "all methods": {"on_each_member's_sign": {"agree": 3, "disagree": 0}, "on_each_pair's_order": {"agree": 2, "disagree": 1}}, "rev-vdW-DF2 against r²SCAN+rVV10": {"on_each_member's_sign": {"agree": 3, "disagree": 0}, "on_each_pair's_order": {"agree": 2, "disagree": 0, "too_close_to_tell": 1}, "mean_difference": 0.14, "mean_absolute_difference_as_percent_of_the_mean_size": 9.3, "mean_absolute_difference_in_changes_between_members_as_percent_of_their_mean_size": 6.7}, "RPBE-D3 against r²SCAN+rVV10": {"on_each_member's_sign": {"agree": 3, "disagree": 0}, "on_each_pair's_order": {"agree": 2, "disagree": 0, "too_close_to_tell": 1}, "mean_difference": 0.317, "mean_absolute_difference_as_percent_of_the_mean_size": 21.0, "mean_absolute_difference_in_changes_between_members_as_percent_of_their_mean_size": 33.3}, "HSE06-D3 against r²SCAN+rVV10": {"on_each_member's_sign": {"agree": 3, "disagree": 0}, "on_each_pair's_order": {"agree": 2, "disagree": 0, "too_close_to_tell": 1}, "mean_difference": 0.0433, "mean_absolute_difference_as_percent_of_the_mean_size": 4.2, "mean_absolute_difference_in_changes_between_members_as_percent_of_their_mean_size": 60.0}, "ωB97M-V against r²SCAN+rVV10": {"on_each_member's_sign": {"agree": 3, "disagree": 0}, "on_each_pair's_order": {"agree": 2, "disagree": 0, "too_close_to_tell": 1}, "mean_difference": 0.25, "mean_absolute_difference_as_percent_of_the_mean_size": 16.6, "mean_absolute_difference_in_changes_between_members_as_percent_of_their_mean_size": 50.0}}}]}